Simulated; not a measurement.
{"reaction": "TaH3Cp2 + HCOOH → TaH3(HCOO)Cp + CpH", "what": "Protolysis in the gas: the HCOO of HCOOH takes the place of Cp on Ta, and that leaves with its H.", "abbreviations": {"CpH": "cyclopentadiene, C5H6", "Cp": "cyclopentadienyl, C5H5", "HCOO": "formate"}, "about": "One reaction of two uncharged molecules in the gas. The first is a precursor for atomic layer or chemical vapour deposition, a fragment of one or the product of its earlier exchanges, and the other a co-reactant, etchant, by-product or radical that it may meet. Such reactions run where doses overlap, and are only analogues of those on a surface. The reaction was listed by rule, so the same pair may react faster in another way, and its molecules may never have been made. Each is taken as a monomer, though some, such as BH3 and many of Al's, dimerise. Formulas show which atoms are joined, and no multiple bonds.", "method": {"program": "PySCF 2.15.1, in Gaussian basis sets with density fitting. Elements beyond Kr have scalar-relativistic core potentials, and lighter ones no relativity.", "search": "The learned potential OrbMol-v2 searched each molecule's shapes, conformers and spins. It sought the path from random guesses with the bonds half made, and by drawing the free molecules together, and followed each saddle down on both sides. Isomers of one complex are taken to interconvert freely.", "structures": "The lowest few forms of each molecule and the lowest path's saddles were relaxed in ωB97X-D3(BJ), in def2-TZVP with def2-SVP on C and H. So were that path's intermediates, and the reactants' complex and the deepest one where the potential binds them by over 34 kJ/mol, in one whole spin. That functional also gave the harmonic vibrations (by finite differences), the dipoles, the Mayer bond orders and the Hirshfeld charges, whose free atoms are spherical, spin-restricted Hartree–Fock ones.", "energies": "Single points on those structures in def2-TZVPD, with no counterpoise correction. ωB97M-V is the main method, and each molecule has the spin that is lowest in it. Open shells are unrestricted, and so is a singlet saddle, pair's complex or molecule with a partly filled d shell, where ωB97X-D3(BJ) finds that lower. Those states were tested for stability only in that functional, from which the others start. The d⁰ molecules of Cr, Ru and Os were tested too, unless a doubt says otherwise, but are taken as open shells only where all four functionals prefer that by 8 kJ/mol or more, since exact exchange favours it. Other singlet molecules are restricted and untested. r²SCAN has no exact exchange, and usually puts barriers too low. Spin–orbit coupling is left out, but for the levels of free O, OH and halogen atoms, which are from separate first-order PBE0 runs in our DFT code.", "thermal_terms": "Ideal gases at 1 bar, of rigid rotors with unscaled harmonic vibrations, each in one conformer. The entropy of modes under about 100 cm⁻¹ is damped by Grimme's formula. All the methods share these terms.", "rates": "Transition-state theory from the free reactants over each saddle, with Eckart's tunnelling. That is in series with their meeting, as hard spheres 5 Å across, and with the products' parting, by detailed balance with such a meeting (or for a single product, with its falling apart at kT/h). They're forward rates, in the limit of high pressure, with any complex in a steady state. An error of 10 kJ/mol changes one eightfold at 300 °C. The shared entropies' error can be tenfold too, and isn't in the spread."}, "known_errors": ["Against measurements on small molecules, ωB97M-V missed three of our five marks. Its reaction enthalpies are off by 7 kJ/mol on average (8%) in 27 cases with no transition metal, which passed, and by 20 (24%) in 14 with one, which missed. Its 16 rates of abstraction are off threefold on average, which passed. Its 12 other rates are off twentyfold, and their changes between like cases by 106%, which missed. The worst are its only two of transition metals: Ti(NMe2)4 with NH3 is ten million times too slow, for no known reason, and Fe(CO)4 with H2, which changes spin, 20,000 times too fast. Its 20 activation energies are off by 7 kJ/mol (42%), which missed. In that order CCSD(T), which lacks that Ti case, is off by 6%, 16%, elevenfold, eightfold and 21%. Four more cases have no calculated rate. Nearly all the rates are of silanes and germanes, and none is of Mo, W, Ru, Rh or Ir, nor of an exchange between centres, a silylation, an addition to an oxo or a transfer of O.", "In 47 random cases with a rate, most of them small, a separate search from other random starts gave one over ten times higher in 1 (2%), by 300,000 times, and over ten times lower in 2.", "DFT refines only the potential's lowest saddle for a stage, unless that fails. "], "molecules": {"TaH3Cp2": {"spin": "singlet", "reacting_bonds": ["Ta–C 2.38 Å, order 0.42; summed over that group's 5 donor atoms, 2.00"], "charges_e": ["Ta +0.25"], "dipole_D": 2.84, "symmetry_number": 2}, "HCOOH": {"spin": "singlet", "reacting_bonds": ["H–O 0.97 Å, order 0.95"], "dipole_D": 1.52, "symmetry_number": 1}, "TaH3(HCOO)Cp": {"spin": "singlet", "reacting_bonds": ["Ta–O 2.17 Å, order 0.53; summed over that group's 2 donor atoms, 0.95"], "charges_e": ["Ta +0.42"], "dipole_D": 3.16, "symmetry_number": 1}, "CpH": {"spin": "singlet", "reacting_bonds": ["H–C 1.11 Å, order 0.92"], "dipole_D": 0.49, "symmetry_number": 2}}, "reaction_enthalpy_at_298_K_kJ_mol": {"ωB97M-V": 78.6, "PW6B95-D3(BJ)": 90.3, "PBE0-D3(BJ)": 90.0, "r²SCAN-D4": 71.3, "range": "19.0 kJ/mol, 23% of their mean size", "signs": "agree"}, "of_which_zero_point_kJ_mol": -7.1, "reaction_entropy_at_298_K_J_mol_K": 33.0, "ωB97M-V_reaction_free_energy_at_1_bar_kJ_mol": {"100 °C": 66.3, "200 °C": 63.2, "300 °C": 60.0, "400 °C": 56.8}, "paths": [{"whole_spin": "singlet", "tries": 160, "path": "The lowest found. A lower one may exist.", "stages": [{"saddle_between": "the reactants' complex and the products' complex, by descents on the potential, whose saddle is like this one", "imaginary_mode_cm-1": "1049i", "enthalpy_over_the_free_reactants_at_298_K_kJ_mol": {"ωB97M-V": 152.9, "PW6B95-D3(BJ)": 154.8, "PBE0-D3(BJ)": 145.0, "r²SCAN-D4": 125.3, "range": "29.5 kJ/mol, 20% of their mean size", "signs": "agree"}, "of_which_zero_point_kJ_mol": -12.5, "entropy_at_298_K_J_mol_K": -150.6, "parting": ["Ta–C 2.63 Å, order 0.28; summed over that group's 5 donor atoms, 0.75", "H–O 1.30 Å, order 0.32"], "forming": ["Ta–O 2.10 Å, order 0.54", "H–C 1.33 Å, order 0.51"], "charge_on_the_first_reactants_atoms_e": 0.06, "structure_Å": "Ta 0.00 0.00 0.00; C -1.87 2.82 1.47; H -2.03 3.90 1.52; C -2.73 1.88 0.80; H -3.49 2.13 0.06; C -2.38 0.60 1.19; H -2.89 -0.32 0.89; C -1.31 0.71 2.17; H -0.87 -0.09 2.77; C -1.06 2.06 2.38; H -0.30 2.47 3.05; C -0.10 -2.07 -1.22; H -0.21 -2.08 -2.30; C -1.15 -2.08 -0.27; H -2.21 -2.09 -0.51; C -0.57 -2.09 1.03; H -1.13 -2.13 1.97; C 0.84 -2.06 0.89; H 1.56 -2.07 1.70; C 1.13 -2.03 -0.50; H 2.13 -2.02 -0.94; H 1.50 0.25 -0.83; H 1.44 0.27 0.95; H -0.10 0.19 -1.74; O 0.13 4.06 -1.26; C 0.42 2.90 -1.19; H 1.10 2.38 -1.89; O -0.04 2.09 -0.23; H -0.91 2.66 0.56"}], "lowest_complexes_found": [{"what": "the reactants' complex", "enthalpy_over_the_free_reactants_at_298_K_kJ_mol": {"ωB97M-V": -38.5, "PW6B95-D3(BJ)": -38.6, "PBE0-D3(BJ)": -41.0, "r²SCAN-D4": -40.2, "range": "2.5 kJ/mol, 6% of their mean size", "signs": "agree"}, "entropy_at_298_K_J_mol_K": -153.5, "parting": ["Ta–C 2.38 Å, order 0.43; summed over that group's 5 donor atoms, 2.05", "H–O 1.00 Å, order 0.86"], "forming": ["Ta–O 3.98 Å, order 0.00; summed over that group's 2 donor atoms, 0.02", "H–C 2.89 Å, order 0.00"], "charge_on_the_first_reactants_atoms_e": 0.07}]}], "rates": {"°C": [100, 200, 300, 400], "log10_rate_constant_cm3_per_molecule_and_s": {"ωB97M-V": [-35.4, -30.9, -27.9, -25.8], "PW6B95-D3(BJ)": [-35.7, -31.1, -28.1, -25.9], "PBE0-D3(BJ)": [-34.3, -30.0, -27.2, -25.2], "r²SCAN-D4": [-31.6, -27.9, -25.4, -23.6], "range": [4.1, 3.2, 2.7, 2.3]}, "ωB97M-V_log10_chance_per_collision": [-26.0, -21.5, -18.6, -16.5], "ωB97M-V_limited_at_300_°C_by": "a saddle", "ωB97M-V_tunnelling_factor_at_the_highest_saddle": [2.2, 1.6, 1.4, 1.3]}, "doubts": ["Some of these results are doubtful; see the notes after them."], "notes_on_the_results": {"doubts": ["On the potential the singlet saddle's descent towards the reactants stops in a strained form, about 114 kJ/mol over them. The way between the two wasn't sought, so the barrier may be higher."]}, "run_times": ["search over shapes, conformers and spins, with the learned potential OrbMol-v2, 4 runs (5 to 24 atoms): 20 to 188 s each on 4 vCPUs (AMD EPYC).", "ωB97X-D3(BJ) relaxations and vibrations, and single points in four functionals, in PySCF, 2 runs (18 to 24 atoms): 2,384 to 2,553 s each on 8 vCPUs (AMD EPYC).", "ωB97X-D3(BJ) relaxations and vibrations, and single points in four functionals, in PySCF, 2 runs (5 to 11 atoms): 63 to 154 s each on 4 vCPUs (AMD EPYC).", "search for a reaction's path, with the learned potential OrbMol-v2, 2 runs (29 atoms): 1,024 to 1,585 s each on 16 vCPUs (AMD EPYC, Intel Xeon).", "ωB97X-D3(BJ) saddle search and vibrations, and single points in four functionals, in PySCF (29 atoms): 2,906 s on 16 vCPUs (AMD EPYC).", "ωB97X-D3(BJ) relaxation of a complex, its vibrations, and single points in four functionals, in PySCF (29 atoms): 4,858 s on 16 vCPUs (AMD EPYC)."]}